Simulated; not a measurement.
{"formula": "HfPoSe4", "space_group": "P2/m", "property": "band gap", "method": {"name": "HSE06, without phonons or spin–orbit coupling, but for the values that name the coupling", "program": "dft", "known_error": "We have no test against measurement on compounds of Po or At, and in our tests on 56 of Tl, Pb or Bi, HSE06 without spin–orbit coupling missed the measured gap by 0.5 eV on average, and was usually too wide."}, "notes": ["HSE06's band edges were sought on its k-mesh, at points where the ground state's bands lie at or near their edges, and where its own levels pointed to a narrower gap. So a place that symmetry doesn't fix is usually taken from those bands, and is only rough.", "The change that spin–orbit coupling makes to the gap is from HSE06 made self-consistent with it.", "The gap with the coupling is the one to compare with measurement.", "In our tests on 16 gaps under 4 eV, HSE06 with the coupling was 0.2 eV narrower than measured on average, and it can be 1 eV narrower in an ionic crystal.", "Coordinates of k are in the reciprocal axes of the conventional cell.", "The remaining notes are on the crystal's structure and ground state.", "Nearly all the compounds of Po from which the hull is built are copies of like elements' compounds, so a missing competing phase is likelier than usual."], "values": {"band_gap_eV": 1.7, "gap_type": "indirect, but nearly direct", "valence_top_at": "zone-boundary point k = (0, 0, 0.5)", "conduction_bottom_at": "near k = (0.23, 0, 0.04)", "least_direct_gap_eV": 1.72, "least_direct_gap_at": "zone-boundary point k = (0, 0, 0.5)", "band_gap_with_spin_orbit_eV": 0.98, "gap_type_with_spin_orbit": "direct, or nearly so", "least_direct_gap_with_spin_orbit_eV": 0.98}, "structure": {"cell": {"a": 6.201, "b": 3.884, "c": 6.878, "beta": 90.76}, "sites": [["Hf", "1a", 0, 0, 0], ["Po", "1f", 0, 0.5, 0.5], ["Se", "2m", 0.2621, 0, 0.3141], ["Se", "2n", 0.2506, 0.5, 0.8501]], "relaxed_in": "r²SCAN+rVV10", "starting_structure": "a guess, made by putting other elements into another crystal's structure, with its cell estimated from like compounds, by learned potentials and a fit to DFT's volumes"}, "ground_state": {"method": "r²SCAN+rVV10", "program": "dft", "energy_above_hull_meV_per_atom": 0, "band_gap_eV": 1.39, "band_gap_with_spin_orbit_eV": 0.74, "magnetic_order": "none"}, "run_times": {"this_property": ["HSE06 single point with band energies, 2 runs (6 atoms): 14 s (45 k-points, bands at 2 k-points) and 25 s (96 k-points, bands at 6 k-points) on 16 vCPUs (Intel Xeon).", "HSE06+SOC single point with band energies (6 atoms, 45 k-points, bands at 2 k-points): 4.7 min on 16 vCPUs (Intel Xeon).", "Together these used 85 vCPU-minutes."]}}